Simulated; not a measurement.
{"material": "amorphous Si₇₇Al₂₃ oxynitride with 13% N", "family": "silicate, aluminate and oxynitride glasses", "design": {"Al": 23, "Mg": 0, "Sr": 0, "La": 0, "Y": 0, "Sc": 0, "Ta": 0, "Ti": 0, "nitrogen": 13}, "nominal_atomic_percent": {"Si": 27.8, "Al": 8.3, "O": 55.59, "N": 8.31}, "method": "One small cell of this glass, which a learned potential quenched from the melt. r²SCAN in the DFT code relaxed the atoms without spin, in a cell whose volume the potential had set, and HSE06 was run on the result. A gap lies between a cell's highest filled and lowest empty levels at Γ, so tail and defect states count. The formation energy is from the elements' crystals and O₂ and N₂ molecules, with no correction. The quench is many orders of magnitude faster than any real melt's, and the glass has no hydrogen or pores, so a deposited film may be denser or lighter. This composition may crystallise, unmix or lose nitrogen when it is really melted.", "check_against_measurements": "None of these values has been checked against measurements.", "atoms_in_the_cell": {"Al": 7, "N": 7, "O": 44, "Si": 22}, "shows_crystalline_order": false, "formation_energy_ev_per_atom": -2.64, "r2scan_gap_ev": 4.372, "hse06_gap_ev": 5.381, "relaxation": {"converged": true, "steps": 6, "energy_change_ev": -0.095, "largest_force_left_ev_per_angstrom": 0.03}, "structure_from_the_learned_potential": {"cubic_cell_side_angstrom": 10.289, "positions_angstrom": {"Al": [[3.271, 1.478, 4.14], [0.309, 2.634, 2.156], [6.002, 2.568, 8.0], [4.979, 9.064, 5.147], [3.946, 1.038, 6.889], [9.238, 9.368, 9.535], [2.541, 6.504, 5.853]], "N": [[6.926, 2.963, 9.599], [6.104, 8.633, 6.502], [6.736, 1.484, 1.852], [5.823, 4.3, 1.576], [10.013, 4.668, 6.384], [4.481, 6.576, 0.363], [9.185, 2.545, 0.935]], "O": [[7.926, 9.519, 8.407], [1.647, 6.976, 4.427], [5.758, 9.329, 3.519], [1.926, 2.367, 1.51], [8.035, 4.167, 4.641], [2.706, 0.361, 0.026], [2.928, 2.242, 5.75], [9.88, 7.045, 2.792], [9.891, 2.352, 5.845], [1.29, 6.804, 7.08], [0.017, 9.141, 4.301], [6.528, 5.941, 6.189], [3.152, 4.903, 6.227], [2.815, 0.061, 7.721], [5.687, 9.288, 1.186], [4.08, 2.827, 3.354], [8.602, 10.076, 0.684], [1.768, 0.732, 3.637], [2.894, 8.255, 9.3], [6.336, 6.867, 2.241], [0.094, 3.654, 3.557], [5.541, 4.691, 4.282], [9.383, 2.748, 8.437], [5.729, 0.77, 7.664], [3.512, 5.258, 2.542], [1.589, 3.216, 7.725], [4.187, 2.762, 7.749], [1.731, 6.777, 1.188], [9.664, 0.973, 2.754], [9.216, 4.811, 9.985], [0.767, 9.17, 1.821], [0.593, 9.601, 9.084], [5.468, 8.798, 9.079], [9.443, 7.049, 5.492], [9.059, 6.64, 8.104], [3.824, 7.849, 2.567], [9.568, 7.519, 0.179], [4.205, 0.309, 5.231], [6.485, 3.339, 6.535], [7.149, 6.278, 10.095], [4.503, 2.252, 0.41], [4.165, 7.411, 5.541], [4.691, 6.628, 7.979], [4.008, 0.669, 2.315]], "Si": [[2.197, 9.733, 9.061], [8.459, 1.137, 1.509], [6.397, 9.509, 7.928], [4.719, 4.233, 2.987], [0.039, 3.197, 7.209], [6.646, 4.487, 5.438], [9.577, 3.743, 4.948], [5.396, 8.156, 2.318], [0.55, 10.125, 3.162], [4.371, 7.607, 9.252], [8.716, 6.286, 9.642], [5.463, 7.061, 6.613], [6.006, 5.893, 0.919], [5.602, 0.27, 2.191], [3.183, 1.495, 1.038], [0.372, 7.616, 1.491], [2.955, 3.455, 6.847], [6.025, 2.788, 0.771], [8.647, 3.263, 9.8], [0.133, 7.507, 4.288], [10.057, 6.313, 6.824], [3.279, 6.582, 1.648]]}}, "structure_relaxed_by_dft": {"cubic_cell_side_angstrom": 10.289, "positions_angstrom": {"Al": [[3.251, 1.483, 4.15], [0.317, 2.645, 2.175], [5.99, 2.577, 8.003], [4.97, 9.064, 5.141], [3.939, 1.039, 6.88], [9.251, 9.41, 9.512], [2.532, 6.496, 5.868]], "N": [[6.927, 2.969, 9.608], [6.09, 8.644, 6.501], [6.739, 1.47, 1.84], [5.828, 4.295, 1.594], [9.991, 4.67, 6.405], [4.512, 6.595, 0.371], [9.194, 2.552, 0.936]], "O": [[7.93, 9.55, 8.402], [1.624, 6.976, 4.454], [5.737, 9.316, 3.492], [1.927, 2.377, 1.496], [8.03, 4.17, 4.619], [2.715, 0.387, 10.272], [2.906, 2.227, 5.758], [9.885, 7.034, 2.814], [9.873, 2.354, 5.844], [1.288, 6.798, 7.1], [10.286, 9.142, 4.315], [6.543, 5.945, 6.196], [3.123, 4.884, 6.227], [2.84, 0.004, 7.683], [5.728, 9.272, 1.166], [4.06, 2.828, 3.344], [8.608, 10.084, 0.677], [1.759, 0.724, 3.628], [2.896, 8.25, 9.323], [6.335, 6.851, 2.266], [0.103, 3.655, 3.578], [5.518, 4.675, 4.318], [9.361, 2.719, 8.433], [5.729, 0.783, 7.659], [3.537, 5.282, 2.557], [1.563, 3.19, 7.72], [4.172, 2.75, 7.738], [1.731, 6.765, 1.208], [9.663, 0.98, 2.751], [9.242, 4.801, 9.958], [0.764, 9.16, 1.836], [0.604, 9.612, 9.068], [5.462, 8.81, 9.051], [9.436, 7.051, 5.514], [9.059, 6.67, 8.123], [3.82, 7.867, 2.542], [9.587, 7.509, 0.2], [4.22, 0.319, 5.213], [6.521, 3.357, 6.565], [7.175, 6.274, 10.12], [4.508, 2.267, 0.402], [4.178, 7.389, 5.514], [4.675, 6.647, 7.963], [4.013, 0.649, 2.276]], "Si": [[2.211, 9.725, 9.042], [8.474, 1.14, 1.504], [6.399, 9.532, 7.918], [4.716, 4.231, 3.001], [0.017, 3.184, 7.206], [6.664, 4.491, 5.446], [9.565, 3.747, 4.963], [5.395, 8.147, 2.282], [0.533, 10.122, 3.169], [4.38, 7.619, 9.249], [8.747, 6.285, 9.656], [5.465, 7.062, 6.6], [6.025, 5.885, 0.935], [5.602, 0.253, 2.167], [3.187, 1.5, 1.017], [0.37, 7.608, 1.518], [2.925, 3.442, 6.849], [6.028, 2.789, 0.777], [8.654, 3.259, 9.795], [0.116, 7.512, 4.313], [10.059, 6.316, 6.837], [3.281, 6.588, 1.644]]}}, "run_times": ["a learned potential's quench at 7 K/ps in LAMMPS, 4 melts to a run, 4 runs (399 atoms): 4,625 to 6,716 s each on 4 vCPUs (AMD EPYC).", "a learned potential's quench of 6 small cells in LAMMPS (83 atoms): 472 s on 4 vCPUs (AMD EPYC).", "r²SCAN relaxation, 6 runs (78 to 83 atoms): 18 to 93 s each on 16 vCPUs (AMD EPYC).", "r²SCAN single point, 6 runs (78 to 83 atoms): 6 to 13 s each on 16 vCPUs (AMD EPYC, Intel Xeon).", "HSE06 single point, 6 runs (78 to 83 atoms): 12 to 29 s each on 16 vCPUs (AMD EPYC, Intel Xeon)."]}